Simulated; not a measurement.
{"title": "Ordered monolayers of R–SH (R = 11-hydroxyundecyl) on bare Cu(100)", "method": "Plane-wave PAW DFT in VASP 6.6.1, at 0 K with no vibrations. rev-vdW-DF2 relaxed the structures, and r²SCAN+rVV10, optB88-vdW and BEEF-vdW are single points on those. The three vdW-DFs use VASP's recommended PAW datasets at 500 eV, and r²SCAN+rVV10 harder ones at 600 eV. The single points have real-space projectors, a dipole correction and on a metal a finer mesh of k-points than the relaxations. Smearing is Gaussian, of 0.15 eV on a metal and otherwise 0.03, and energies are extrapolated to none. At each density, rigid molecules with extended chains were packed from random starts, the learned potential PET-MAD-S with D3 relaxed and varied the best of those, and DFT relaxed the lowest few. The free molecule is the lowest of up to four conformers, with its chain extended.", "known_errors": "This kind of calculation missed our marks against measured monolayers, each of which was compared at its measured density, or else at the one with the lowest energy per molecule. For 33 layers the change of work function was off by 0.5 to 0.6 eV (69 to 87%, by the functional), mostly too negative, which is about as poor as guessing one value. Only 8 of those were measured from a clean face, and there rev-vdW-DF2 was off by 0.4 eV (56%). The tilts of 22 were off by 23° (109%), mostly too large. The thicknesses of 13 were off by 18%, and the densities of 18 by 19%, both mostly too small. The energies are unchecked. A second, harder search of 55 random layers found a packing over 0.1 eV lower for 3 of them, by up to 0.3 eV (16%). It moved their changes of work function, which depend strongly on the packing, by about 0.14 eV (12%) on average, and by up to 1.6 eV. Finer k-points moved 16 layers' energies by at most 0.02 eV (0.3% on average). The layer is a perfect crystal with at most three molecules in its cell, on a flat face. So small a cell can space the heads unevenly, which overstates a layer's crowding. A real layer has disordered chains, domains and pinholes, and may rebuild the face, as thiolates do on Cu, Ag and Au by binding adatoms. The search started from the stated form of the head, with acidic protons free to move, so another form may be lower. No barrier to forming the layer, or to its falling apart, was calculated. The energies leave out the entropy that a gas loses on binding, and any solvent, so they don't by themselves say which density forms. ", "face": {"name": "bare Cu(100)", "made": "The slab was cut from the bulk crystal, with 4 atomic layers. The lowest 2 are held at the bulk's places. It keeps the lattice constants of r²SCAN+rVV10, and was relaxed again in each layer's own cell."}, "molecule": {"formula": "C₁₁H₂₄OS", "smiles": "SCCCCCCCCCCCO", "R": "11-hydroxyundecyl"}, "equation": "R–SH → RS* + ½ H₂", "notation": "* marks what is on the face, and a negative energy is downhill from the clean face and the gas. A tilt is from the face's normal, and the thickness runs from the clean face's highest atom to each molecule's highest, both other than H, and is averaged over the cell's molecules. The change of work function is that of the vacuum level over the face, against that under the slab.", "layers": [{"molecules_per_nm²": 5.26, "area_per_molecule_Å²": 19.0, "molecules_in_the_cell": 2, "k_points": "6×9", "energy_of_the_equation_per_molecule_eV": {"rev-vdW-DF2": -2.37, "r²SCAN+rVV10": -2.66, "optB88-vdW": -2.73, "BEEF-vdW": -1.71}, "energy_per_area_in_rev-vdW-DF2_eV_per_nm²": -12.5, "change_of_work_function_eV": {"rev-vdW-DF2": -1.26, "r²SCAN+rVV10": -1.31, "optB88-vdW": -1.16, "BEEF-vdW": -1.07}, "work_function_of_the_clean_slab_eV": {"rev-vdW-DF2": 4.82, "r²SCAN+rVV10": 4.66, "optB88-vdW": 4.85, "BEEF-vdW": 4.74}, "tilt_of_each_tail_degrees": [26, 28], "thickness_Å": 15.5, "gauche_bonds_within_the_cell's_tails": 0, "each_molecule's_bonds_to_the_face_Å": ["S–Cu 2.31, S–Cu 2.32, S–Cu 2.32, S–Cu 2.32", "S–Cu 2.31, S–Cu 2.33, S–Cu 2.58, S–Cu 2.87"], "packings_relaxed_with_the_potential": 78, "DFT's_other_packings_above_it_eV_per_molecule": [0.03, 0.06]}, {"molecules_per_nm²": 4.51, "area_per_molecule_Å²": 22.2, "molecules_in_the_cell": 2, "k_points": "5×7", "energy_of_the_equation_per_molecule_eV": {"rev-vdW-DF2": -2.37, "r²SCAN+rVV10": -2.65, "optB88-vdW": -2.7, "BEEF-vdW": -1.83}, "energy_per_area_in_rev-vdW-DF2_eV_per_nm²": -10.7, "change_of_work_function_eV": {"rev-vdW-DF2": -1.88, "r²SCAN+rVV10": -1.94, "optB88-vdW": -1.82, "BEEF-vdW": -1.71}, "work_function_of_the_clean_slab_eV": {"rev-vdW-DF2": 4.81, "r²SCAN+rVV10": 4.65, "optB88-vdW": 4.85, "BEEF-vdW": 4.73}, "tilt_of_each_tail_degrees": [35, 36], "thickness_Å": 14.0, "gauche_bonds_within_the_cell's_tails": 0, "each_molecule's_bonds_to_the_face_Å": ["S–Cu 2.29, S–Cu 2.36, S–Cu 2.37, S–Cu 2.57", "S–Cu 2.31, S–Cu 2.34, S–Cu 2.34, S–Cu 2.39"], "packings_relaxed_with_the_potential": 80, "DFT's_other_packings_above_it_eV_per_molecule": [0.01, 0.05]}, {"molecules_per_nm²": 3.94, "area_per_molecule_Å²": 25.4, "molecules_in_the_cell": 1, "k_points": "8×8", "energy_of_the_equation_per_molecule_eV": {"rev-vdW-DF2": -2.4, "r²SCAN+rVV10": -2.72, "optB88-vdW": -2.74, "BEEF-vdW": -1.77}, "energy_per_area_in_rev-vdW-DF2_eV_per_nm²": -9.5, "change_of_work_function_eV": {"rev-vdW-DF2": -1.56, "r²SCAN+rVV10": -1.61, "optB88-vdW": -1.52, "BEEF-vdW": -1.41}, "work_function_of_the_clean_slab_eV": {"rev-vdW-DF2": 4.84, "r²SCAN+rVV10": 4.69, "optB88-vdW": 4.87, "BEEF-vdW": 4.77}, "tilt_of_each_tail_degrees": [49], "thickness_Å": 11.8, "gauche_bonds_within_the_cell's_tails": 0, "each_molecule's_bonds_to_the_face_Å": ["S–Cu 2.30, S–Cu 2.30, S–Cu 2.40, S–Cu 2.43"], "packings_relaxed_with_the_potential": 65, "DFT's_other_packings_above_it_eV_per_molecule": [0.02, 0.03]}], "between_the_densities": {"molecules_per_nm²_with_the_lowest_energy_per_molecule": {"rev-vdW-DF2": 3.94, "r²SCAN+rVV10": 3.94, "optB88-vdW": 3.94, "BEEF-vdW": 4.51}, "one_density_is_within_0.05_eV_of_the_lowest_in_every_method": false, "energy_of_each_added_molecule_eV": {"from 3.94 to 4.51 per nm²": {"rev-vdW-DF2": -2.2, "r²SCAN+rVV10": -2.1, "optB88-vdW": -2.4, "BEEF-vdW": -2.3}, "from 4.51 to 5.26 per nm²": {"rev-vdW-DF2": -2.4, "r²SCAN+rVV10": -2.7, "optB88-vdW": -2.9, "BEEF-vdW": -0.9}}, "note": "An added molecule's energy is a small difference between two layers, which magnifies their errors several times."}, "structure_of_one_layer": {"molecules_per_nm²": 4.51, "cell_Å": [[-7.552, 2.518, 0.0], [-2.518, -5.035, 0.0], [0.0, 0.0, 42.0]], "atoms_Å": ["Cu -6.29 -1.26 1.00 held", "Cu -5.04 0.00 2.78 held", "Cu -3.79 1.26 4.67", "Cu -5.01 -2.53 6.48", "Cu -6.29 1.26 1.00 held", "Cu -7.55 -2.52 2.78 held", "Cu -6.27 -1.28 4.61", "Cu -5.05 0.05 6.52", "Cu -3.78 -1.26 1.00 held", "Cu -2.52 0.00 2.78 held", "Cu -3.78 -3.78 4.59", "Cu -2.49 -2.51 6.47", "Cu -3.78 1.26 1.00 held", "Cu -5.04 -2.52 2.78 held", "Cu -3.78 -1.25 4.67", "Cu -2.56 -0.04 6.48", "Cu -1.26 -1.26 1.00 held", "Cu 0.00 0.00 2.78 held", "Cu -8.82 -1.26 4.63", "Cu -7.58 0.02 6.40", "Cu -3.78 -3.78 1.00 held", "Cu -2.52 -2.52 2.78 held", "Cu -1.27 -1.27 4.65", "Cu 0.03 -0.05 6.47", "Cu -8.81 -1.26 1.00 held", "Cu -7.55 0.00 2.78 held", "Cu -6.28 1.29 4.65", "Cu -7.56 -2.50 6.51", "S -6.44 -1.08 8.06", "C -7.25 -0.41 9.59", "C -7.82 -1.55 10.42", "C -8.49 -1.08 11.71", "C -9.02 -2.26 12.53", "C -9.77 -1.83 13.80", "C -10.26 -3.02 14.62", "C -11.04 -2.63 15.87", "C -11.48 -3.85 16.68", "C -12.25 -3.52 17.97", "C -12.70 -4.80 18.67", "C -13.36 -4.61 20.02", "O -13.89 -5.83 20.55", "H -6.48 0.16 10.14", "H -8.04 0.29 9.26", "H -7.00 -2.26 10.66", "H -8.54 -2.12 9.79", "H -7.77 -0.50 12.31", "H -9.32 -0.39 11.47", "H -9.69 -2.87 11.90", "H -8.17 -2.92 12.81", "H -10.63 -1.19 13.52", "H -9.10 -1.20 14.42", "H -9.39 -3.65 14.91", "H -10.89 -3.67 13.98", "H -11.93 -2.03 15.58", "H -10.42 -1.97 16.50", "H -12.11 -4.50 16.04", "H -10.59 -4.45 16.95", "H -13.13 -2.90 17.73", "H -11.62 -2.93 18.64", "H -11.82 -5.46 18.80", "H -13.41 -5.36 18.02", "H -14.22 -3.92 19.94", "H -12.65 -4.14 20.73", "H -13.20 -6.53 20.47", "S -3.79 -3.86 7.96", "C -4.27 -3.85 9.76", "C -5.34 -4.87 10.14", "C -5.56 -4.85 11.65", "C -6.65 -5.78 12.17", "C -6.78 -5.74 13.70", "C -7.89 -6.62 14.27", "C -7.96 -6.57 15.80", "C -9.12 -7.38 16.39", "C -9.20 -7.29 17.92", "C -10.45 -7.96 18.50", "C -10.56 -7.75 20.00", "O -11.91 -8.10 20.42", "H -3.34 -4.02 10.32", "H -4.62 -2.82 9.95", "H -5.02 -5.88 9.81", "H -6.28 -4.64 9.59", "H -4.60 -5.10 12.16", "H -5.80 -3.81 11.97", "H -7.62 -5.52 11.71", "H -6.43 -6.82 11.86", "H -6.95 -4.69 14.02", "H -5.81 -6.04 14.15", "H -7.74 -7.66 13.95", "H -8.86 -6.30 13.85", "H -8.07 -5.51 16.12", "H -7.01 -6.92 16.22", "H -10.07 -7.02 15.96", "H -9.02 -8.44 16.09", "H -9.20 -6.22 18.21", "H -8.29 -7.73 18.37", "H -10.44 -9.04 18.27", "H -11.35 -7.54 18.02", "H -10.37 -6.68 20.25", "H -9.82 -8.36 20.54", "H -11.89 -8.34 21.36"]}, "run_times": ["rev-vdW-DF2 relaxation of a molecule in VASP, with the learned potential PET-MAD-S choosing the steps, 4 runs (37 atoms): 345 to 493 s each on 32 vCPUs (AMD EPYC, Intel Xeon).", "single points of a molecule in VASP, in rev-vdW-DF2, optB88-vdW, BEEF-vdW (37 atoms): 361 s on 32 vCPUs (AMD EPYC).", "single points of a molecule in VASP, in r²SCAN+rVV10 (37 atoms): 386 s on 32 vCPUs (Intel Xeon).", "rev-vdW-DF2 relaxation of a molecule in VASP, with the learned potential PET-MAD-S choosing the steps (2 atoms): 160 s on 8 vCPUs (AMD EPYC).", "single points of a molecule in VASP, in rev-vdW-DF2, optB88-vdW, BEEF-vdW (2 atoms): 206 s on 8 vCPUs (AMD EPYC).", "single points of a molecule in VASP, in r²SCAN+rVV10 (2 atoms): 183 s on 8 vCPUs (AMD EPYC).", "search over packings with the learned potential PET-MAD-S and D3, 2 runs (96 to 100 atoms): 467 to 716 s each on 32 vCPUs (AMD EPYC).", "rev-vdW-DF2 relaxation in VASP, with the learned potential PET-MAD-S choosing the steps, 10 runs (52 to 100 atoms): 1,240 to 5,245 s each on 32 vCPUs (AMD EPYC).", "rev-vdW-DF2 relaxation in VASP, with the learned potential PET-MAD-S choosing the steps, 8 runs (16 to 28 atoms): 561 to 1,261 s each on 16 vCPUs (AMD EPYC).", "single points in VASP, in rev-vdW-DF2, optB88-vdW, BEEF-vdW, 5 runs (52 to 100 atoms): 1,488 to 3,682 s each on 32 vCPUs (AMD EPYC, Intel Xeon).", "single points in VASP, in rev-vdW-DF2, optB88-vdW, BEEF-vdW, 5 runs (16 to 28 atoms): 1,413 to 3,176 s each on 16 vCPUs (AMD EPYC, Intel Xeon).", "single points in VASP, in r²SCAN+rVV10, 6 runs (16 to 100 atoms): 675 to 3,195 s each on 32 vCPUs (AMD EPYC, Intel Xeon).", "single points in VASP, in rev-vdW-DF2, with spin, 3 runs (52 to 100 atoms): 701 to 1,271 s each on 32 vCPUs (AMD EPYC, Intel Xeon).", "search over packings with the learned potential PET-MAD-S and D3 (52 atoms): 253 s on 16 vCPUs (AMD EPYC)."]}